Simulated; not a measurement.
{"property": "cleavage with guests", "host": "NiAl", "host_structure": "B2", "plane": "(1 1 0)", "guest": "W on Ni sites", "coverage": "2.16 per nm², which is 1 in 4 of the plane's own cells", "series": ["The cleavage of B2 NiAl on (1 1 0), with guests on Ni sites, 1 in 4 cells", "The cleavage of B2 NiAl on (1 1 0), with W on Ni sites"], "definition": "The guests lie in an ordered sheet at the cut. The work of separation is the energy to part the crystal at a cut, per unit area, and so is the sum of the two new faces' energies. The rigid one moves the two sides apart with no atom relaxed, and the traction is its slope with the opening. The relaxed work's change for each guest is the guest's energy on the new face less that in the crystal, which is the segregation energy in Rice and Wang's theory of embrittlement. A negative one weakens the crystal. The number of guests is fixed, as in a fast fracture, and every cell is neutral. The relaxed work takes them from their lowest form in the crystal to their lowest on a face, and the rigid one parts the crystal as it has relaxed around them. The rigid values are those of one cut. The cut one layer further along, or one that leaves the guests on the other half, can be weaker. Other defects of the same atoms in the crystal, such as an interstitial guest beside a vacancy, weren't searched, and may be lower. The z axis is the plane's normal, so a slab's upper face is (1 1 0).", "method": "r²SCAN in VASP 6.6.1 (a patched build), on 56 sites that are 14.2 Å thick, in a cell of 7.01 × 7.01 Å at 71°, with about 12.5 Å of vacuum once they're apart. The learned potential PET-MAD ranked the plane's cuts, of which r²SCAN's lowest was taken, and searched the clean faces for a reconstruction in this cell. It then relaxed the guest from the faces' outermost Ni sites, and from each sort of Ni site in the crystal, in 22 relaxations. r²SCAN relaxed the lowest forms, and every value and structure here is DFT's. In the crystal the plane's lattice and the cell's lean were held, and its height relaxed on the coarser mesh, so the traction at no opening isn't quite zero. Moments were tried with the guest in the crystal and on a face. In the guest's relaxations, the host's own atoms were given moments only on a face whose clean form has some. Proposed forms in which a layer peels off were left out, since in a metastable crystal they begin another phase. So were clean faces on which the search's heat or hard shakes had put an atom on another element's site, or sunk one metal below another, which takes diffusion. The slab's middle, with 8 of its atoms, was held as in the crystal. The rest was relaxed on 15 k-points, and the energy is on 36 k-points, with Methfessel–Paxton smearing of 0.2 eV and, where its faces differ, a dipole correction. A relaxation had that only if the slab has a gap and its two vacuum levels differ by over 1 eV. The closed cell has the same points in the plane, and its cut was opened by lengthening its third vector, with fewer points along that as it opens, which can move the curve's tail by up to 3% of the work. All values are from plane waves to 600 eV and the PAW datasets Ni_sv_GW, Al and W_sv_GW. Stresses were corrected for the basis's Pulay stress. Moments, parallel on each face, were tried on any d elements among the atoms that lose bonds. A magnetic state is given if it's over 4 meV lower, so where moments are just setting in, a traction can be too high by a few per cent of the peak. PBEsol, RPBE and r²SCAN+rVV10 repeated the key energies, and the traction at r²SCAN's peak, as single points on its structures, strained to their own lattices, but for r²SCAN+rVV10, which is on r²SCAN's. The other functionals had the starting moments of r²SCAN's magnetic states, and tried no others. Bader's charges are from critic2. Neighbours are listed out to 3.02 Å, or to 1.22 times the nearest one's distance if that is more, and gaps are those on the k-mesh. There is no spin–orbit coupling, zero-point motion or temperature.", "known_errors": "Values of this sort haven't been checked against measurements. In a few tests, a finer k-mesh, a thicker slab or single points in a second code, our DFT code, moved a guest's change in the relaxed work by about 0.01 eV, or under 1% of its cell's work. A harder search of 9 random cases moved none by over 0.01 eV. Those forms are included, but a face, or a guest on a site, may have a lower one too. The changes in the rigid work and the traction depend far more on the guest's form, and on how it lies to the cut: with N in AlN, two equally low forms give the first as 0.0 and −1.0 eV. ", "change_in_the_relaxed_work_eV_per_guest": {"r2SCAN": -0.13, "PBEsol": -0.08, "RPBE": -0.03, "r2SCAN+rVV10": -0.1}, "agreement_on_that_change": "A method is within 0.03 eV of zero, so the sign is unsure. The methods span 0.1 eV, or 118% of their mean size.", "change_in_the_relaxed_work_percent": {"r2SCAN": -1.2, "PBEsol": -0.8, "RPBE": -0.3, "r2SCAN+rVV10": -0.8}, "change_in_the_rigid_work_eV_per_guest": {"r2SCAN": -0.04, "PBEsol": 0.03, "RPBE": 0.06, "r2SCAN+rVV10": -0.02}, "change_in_the_peak_traction_percent": {"r2SCAN": 1.0, "PBEsol": 1.5, "RPBE": 2.2, "r2SCAN+rVV10": 1.3}, "agreement_on_the_traction's_change": "A method is within 1.5 percentage points of zero, so the sign is unsure. The methods span 1.2 percentage points, or 80% of their mean size.", "relaxed_work_of_separation_J_per_m2": {"with_guests": {"r2SCAN": 3.51, "PBEsol": 3.59, "RPBE": 2.87, "r2SCAN+rVV10": 4.0}, "clean": {"r2SCAN": 3.55, "PBEsol": 3.62, "RPBE": 2.88, "r2SCAN+rVV10": 4.03}}, "peak_traction_GPa": {"with_guests": {"r2SCAN": 28.3, "PBEsol": 27.4, "RPBE": 23.4, "r2SCAN+rVV10": 29.4}, "clean": {"r2SCAN": 28.0, "PBEsol": 27.0, "RPBE": 22.9, "r2SCAN+rVV10": 29.0}}, "cut": {"bonds_broken_in_the_cell": "16 Ni–Al of 2.48 Å, 8 Ni–Ni of 2.86 Å, 8 Al–Al of 2.86 Å", "outermost_atoms": "4 Ni + 4 Al on both faces", "gap_between_its_atomic_planes_ang": 2.02}, "perfect_crystal_r2SCAN": {"space_group": "Pm-3m (221)", "conventional_cell_to_which_the_indices_refer": {"a_ang": 2.86}, "atoms": [{"element": "Ni", "neighbours_ang": "8 Al at 2.477, 6 Ni at 2.860", "bader_charge_e": -1.86}, {"element": "Al", "neighbours_ang": "8 Ni at 2.477, 6 Al at 2.860", "bader_charge_e": 1.86}]}, "guest_in_the_crystal_r2SCAN": {"distance_from_the_cut's_middle_ang": 1.03, "neighbours_ang": "4 Al at 2.537, 4 Al at 2.557, 2 Ni at 2.883, 4 Ni at 2.894", "bader_charge_e": -3.1, "expansion_along_the_normal_ang": 0.09, "starts_on_the_coarser_mesh": [{"start": "one of the search's", "ended": "as the one given"}], "structure": {"cell_ang": [[5.721, -4.045, 0.0], [5.721, 4.045, 0.0], [0.0, -2.023, 14.249]], "atoms_ang": ["Ni 0.000 2.029 1.046", "Al -1.459 0.000 1.082", "Ni 0.000 4.050 3.022", "Al -1.425 2.029 3.075", "Ni 0.000 6.071 5.091", "Al -1.425 4.042 5.085", "Ni 0.000 8.087 7.123", "Al -1.434 6.068 7.109", "Ni 0.000 10.108 9.192", "Al -1.430 8.098 9.142", "Ni 0.000 12.129 11.168", "Al -1.429 10.113 11.181", "Al -1.465 12.087 13.232", "Ni 2.858 2.024 1.055", "Al 1.459 0.000 1.082", "Ni 2.874 4.044 3.072", "Al 1.425 2.029 3.075", "Ni 2.864 6.065 5.094", "Al 1.425 4.042 5.085", "Ni 2.864 8.094 7.119", "Al 1.434 6.068 7.109", "Ni 2.874 10.114 9.142", "Al 1.430 8.098 9.142", "Ni 2.858 12.134 11.158", "Al 1.429 10.113 11.181", "Ni 2.883 14.158 13.232", "Al 1.465 12.087 13.232", "Ni 5.721 2.016 1.045", "Al 4.292 0.001 1.033", "Ni 5.721 4.039 3.105", "Al 4.291 2.015 3.072", "Ni 5.721 6.061 5.107", "Al 4.287 4.045 5.104", "Ni 5.721 8.097 7.107", "Al 4.296 6.071 7.129", "Ni 5.721 10.119 9.109", "Al 4.296 8.084 9.138", "Ni 5.721 12.143 11.169", "Al 4.261 10.113 11.131", "Ni 5.721 14.158 13.232", "Al 4.256 12.185 13.231", "Ni 8.584 2.024 1.055", "Al 7.150 0.001 1.033", "Ni 8.568 4.044 3.072", "Al 7.151 2.015 3.072", "Ni 8.578 6.065 5.094", "Al 7.155 4.045 5.104", "Ni 8.578 8.094 7.119", "Al 7.146 6.071 7.129", "Ni 8.568 10.114 9.142", "Al 7.145 8.084 9.138", "Ni 8.584 12.134 11.158", "Al 7.180 10.113 11.131", "Ni 8.559 14.158 13.232", "Al 7.186 12.185 13.231", "W 0.000 14.158 13.232"]}}, "guest_on_a_face_r2SCAN": {"face": "upper", "height_over_the_host's_outermost_atom_ang": -0.04, "neighbours_ang": "6 Al at 2.580, 2 Ni at 2.801, 2 Ni at 2.951", "bader_charge_e": -2.16, "work_function_eV": {"upper_face": 4.78, "lower_face": 4.83}, "starts_on_the_coarser_mesh": [{"start": "one of the search's", "ended": "as the one given"}], "structure": {"cell_ang": [[5.721, -4.045, 0.0], [5.721, 4.045, 0.0], [0.0, 0.0, 24.6]], "atoms_ang": ["Ni 0.000 2.023 6.360", "Al -1.431 0.002 6.168", "Ni 0.000 4.049 8.296", "Al -1.430 2.023 8.260", "Ni 0.000 6.068 10.265", "Al -1.431 4.047 10.302", "Ni 0.000 8.091 12.318", "Al -1.431 6.068 12.318", "Ni 0.000 10.114 14.405", "Al -1.430 8.097 14.343", "Ni 0.000 12.124 16.367", "Al -1.449 10.114 16.391", "Al -1.469 12.042 18.541", "Ni 2.860 2.023 6.356", "Al 1.431 0.002 6.168", "Ni 2.860 4.046 8.297", "Al 1.430 2.023 8.260", "Ni 2.858 6.068 10.272", "Al 1.430 4.047 10.302", "Ni 2.860 8.091 12.318", "Al 1.430 6.068 12.318", "Ni 2.874 10.114 14.363", "Al 1.429 8.097 14.343", "Ni 2.860 12.136 16.354", "Al 1.448 10.114 16.391", "Ni 2.794 14.159 18.314", "Al 1.468 12.042 18.541", "Ni 5.720 2.023 6.355", "Al 4.289 -0.001 6.168", "Ni 5.720 4.043 8.296", "Al 4.288 2.023 8.257", "Ni 5.720 6.068 10.276", "Al 4.290 4.045 10.302", "Ni 5.720 8.091 12.318", "Al 4.290 6.068 12.318", "Ni 5.720 10.114 14.314", "Al 4.291 8.085 14.343", "Ni 5.720 12.149 16.367", "Al 4.303 10.114 16.340", "Ni 5.720 14.159 18.291", "Al 4.252 12.231 18.541", "Ni 8.581 2.023 6.356", "Al 7.152 -0.001 6.168", "Ni 8.581 4.046 8.297", "Al 7.153 2.023 8.257", "Ni 8.583 6.068 10.272", "Al 7.151 4.045 10.302", "Ni 8.581 8.091 12.318", "Al 7.151 6.068 12.318", "Ni 8.567 10.114 14.363", "Al 7.150 8.085 14.343", "Ni 8.581 12.136 16.354", "Al 7.138 10.114 16.340", "Ni 8.647 14.159 18.314", "Al 7.189 12.231 18.541", "W 0.000 14.159 18.503"]}}, "clean_slab_r2SCAN": {"work_function_eV": 4.87, "largest_move_from_the_crystal's_sites_ang": 0.11}, "rigid_opening_with_guests_r2SCAN": {"columns": ["opening_ang", "energy_J_per_m2", "traction_GPa"], "rows": ["0 | 0.0 | -0.42", "0.25 | 0.321 | 22.1", "0.45 | 0.836 | 28.0", "0.53 | 1.063 | 28.3", "0.65 | 1.401 | 27.6", "0.9 | 2.045 | 23.1", "1.4 | 2.922 | 12.5", "2.2 | 3.483 | 3.49", "apart | 3.73 | –"]}, "rigid_opening_clean_r2SCAN": {"columns": ["opening_ang", "energy_J_per_m2", "traction_GPa"], "rows": ["0 | 0.0 | 0.17", "0.25 | 0.322 | 21.9", "0.45 | 0.831 | 27.7", "0.52 | 1.025 | 28.0", "0.65 | 1.386 | 27.3", "0.9 | 2.027 | 23.4", "1.4 | 2.935 | 13.7", "2.2 | 3.5 | 3.41", "apart | 3.744 | –"]}, "run_times": ["r²SCAN relaxation of the crystal, in VASP (2 atoms): 230 s on 16 vCPUs (AMD EPYC).", "a search of cuts and their faces on the learned potential PET-MAD (14 atoms): 77 s on 16 vCPUs (AMD EPYC).", "r²SCAN relaxation of a slab, in VASP (14 atoms): 1,736 s on 16 vCPUs (AMD EPYC).", "r²SCAN trial of moments, in VASP (14 atoms): 523 s on 16 vCPUs (AMD EPYC).", "r²SCAN relaxation of a slab, from a shake, in VASP (14 atoms): 1,610 s on 16 vCPUs (AMD EPYC).", "a search of faces in a wider cell on the learned potential PET-MAD (56 atoms): 253 s on 16 vCPUs (Intel Xeon).", "r²SCAN relaxation of a slab, in VASP, 3 runs (56 atoms): 1,291 to 3,708 s each on 32 vCPUs (AMD EPYC, Intel Xeon).", "r²SCAN trial of moments, in VASP, 3 runs (56 atoms): 3,292 to 5,514 s each on 32 vCPUs (Intel Xeon).", "r²SCAN relaxation of a slab, from a shake, in VASP (56 atoms): 6,139 s on 32 vCPUs (AMD EPYC).", "a search of a guest's sites on the learned potential PET-MAD (56 atoms): 101 s on 16 vCPUs (AMD EPYC).", "r²SCAN single point of the closed cell, in VASP, 3 runs (56 atoms): 1,421 to 3,828 s each on 32 vCPUs (AMD EPYC).", "r²SCAN single point of a slab, in VASP, 4 runs (56 atoms): 3,327 to 16,734 s each on 32 vCPUs (AMD EPYC, Intel Xeon).", "r²SCAN single point of a partly opened cut, in VASP, 14 runs (56 atoms): 2,170 to 10,158 s each on 32 vCPUs (AMD EPYC, Intel Xeon).", "PBEsol relaxation of the crystal, in VASP (2 atoms): 21 s on 16 vCPUs (AMD EPYC).", "PBEsol single point of the closed cell, in VASP, 2 runs (56 atoms): 3,093 to 5,818 s each on 32 vCPUs (AMD EPYC, Intel Xeon).", "PBEsol single point of a slab, in VASP, 4 runs (56 atoms): 1,531 to 2,627 s each on 32 vCPUs (AMD EPYC).", "PBEsol single point of a partly opened cut, in VASP, 2 runs (56 atoms): 1,854 to 1,914 s each on 32 vCPUs (AMD EPYC).", "RPBE relaxation of the crystal, in VASP (2 atoms): 35 s on 16 vCPUs (AMD EPYC).", "RPBE single point of the closed cell, in VASP, 2 runs (56 atoms): 1,835 to 3,800 s each on 32 vCPUs (AMD EPYC).", "RPBE single point of a slab, in VASP, 4 runs (56 atoms): 2,106 to 4,135 s each on 32 vCPUs (AMD EPYC).", "RPBE single point of a partly opened cut, in VASP, 2 runs (56 atoms): 2,249 to 2,318 s each on 32 vCPUs (AMD EPYC, Intel Xeon).", "r²SCAN+rVV10 single point of the closed cell, in VASP, 2 runs (56 atoms): 1,613 to 3,402 s each on 32 vCPUs (AMD EPYC, Intel Xeon).", "r²SCAN+rVV10 single point of a slab, in VASP, 4 runs (56 atoms): 2,456 to 6,071 s each on 32 vCPUs (AMD EPYC, Intel Xeon).", "r²SCAN+rVV10 single point of a partly opened cut, in VASP, 2 runs (56 atoms): 2,231 to 3,351 s each on 32 vCPUs (AMD EPYC).", "r²SCAN relaxation of the crystal with its guest, in VASP (56 atoms): 3,540 s on 32 vCPUs (Intel Xeon)."]}